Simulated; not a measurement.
{"material": "P2₁/c BaO₂H₂(001) on P-1 HfZrO₄(101) [baddeleyite (-101)]", "family": "junctions of semiconductors and insulators", "design": {"substrate": "HfZrO4", "film": "BaO2H2", "fit": 1}, "method": "One abrupt interface between two stoichiometric slabs in vacuum, at 0 K, with the film strained to the substrate. Indices are on the axes of each space group's standard setting. Each crystal was relaxed beforehand in r²SCAN+rVV10 in VASP. The learned potential PET-MAD ranked its faces and endings, and with D3 chose the arrangement, and but for magnetic metals and some other magnets set the film's thinning and inner displacements and each slab's far face, which DFT holds as they are. r²SCAN+rVV10 in our DFT code (PAW, 480 eV, dipole correction) relaxed up to 6 Å on each side of the interface, and the same atoms of each slab alone, for up to three pairs of endings. The values are those of the pair with the highest work of separation less the cost of its two cuts, which is the potential's less what the bare slabs gain in DFT. Band edges are those of the unstrained bulk crystals in HSE06, plus any spin–orbit shift from r²SCAN in VASP, lined up by the atoms' potentials in each slab's middle, and followed to the interface along any field there.", "check_against_measurements": {"summary": "The valence offsets were compared with published measurements on 103 pairs, whatever face was measured, and the conduction offsets on 40, many of them derived from measured gaps. They were 0.91 and 0.93 eV off (root mean square). Half of the valence offsets were within 0.38 eV, but 19 missed by over 1 eV, and the worst by 3.9 eV. Sorted afterwards, those with a face that is said to be made neutral by a partly filled plane, or with a warning of a field, did no better than predicting no change, and those with a gap of over 6 eV were about 1.2 eV off. The work and the dipole are unchecked. About a fifth of the library was added after this comparison: most of its magnets, ordered alloys and semimetals, every crystal of over 24 atoms, and those with Pr, Nd or a noble gas.", "properties": {"valence offset": {"bar": "missed, with a mean error in a change of 0.92 eV, against a bar of 0.35 and 1.76 for predicting no change", "least_change_taken_as_resolved": "0.95 eV"}, "conduction offset": {"bar": "missed, with a mean error in a change of 0.70 eV, against a bar of 0.35 and 1.42 for predicting no change", "least_change_taken_as_resolved": "0.95 eV"}}}, "warnings": ["Under this face, HfZrO₄'s ordered cell has planes with unlike shares of Hf and Zr, where a random alloy's are alike. So its bare levels and the values belong to this ordering and ending, and needn't be the alloy's.", "HfZrO₄ is a small ordered cell, which stands for a crystal whose mixed atoms are usually disordered. Its gap and band edges may differ from a random one's by a few tenths of an eV.", "Only those faces of BaO₂H₂ that have small cells were tried, so it may have one of lower energy.", "Nothing tests how far the two crystals would react in time, or whether this interface could be grown. Other faces, endings or oxygen contents can give very different values."], "caution": "Some of these results are doubtful; see the notes after them.", "substrate": {"formula": "HfZrO4", "space_group": "P-1", "lattice_lengths_A": [5.118, 5.194, 5.295], "face": "(101)", "cells_in_the_ending": 1, "outer_planes_before_relaxing": "O, HfO at 0.7 Å, HfO at 1.1 Å, O₂ at 1.9 Å (the cut goes through a plane of O₂, and leaves it partly filled, with O)", "on_the_relaxed_bare_face": "each element's outermost atom lies at a depth of 0.0 Å for O, 1.0 Å for Hf and 2.6 Å for Zr", "hse06_gap_eV": 5.37, "r2scan_rvv10_gap_without_spin_orbit_coupling_eV": 4.29, "spin_orbit_coupling_included": true, "bare_ionisation_energy_eV": 7.59, "bare_electron_affinity_eV": 2.23}, "film": {"formula": "BaO2H2", "space_group": "P2_1/c", "lattice_lengths_A": [6.698, 7.79, 10.963], "face": "(001)", "cells_in_the_ending": 1, "outer_planes_before_relaxing": "BaO, BaO₂H₃ at 0.7 Å, O at 0.9 Å, H at 1.5 Å", "on_the_relaxed_bare_face": "each element's outermost atom lies at a depth of 0.0 Å for H, 0.4 Å for O and 0.5 Å for Ba", "note": "The lattice lengths are the unstrained crystal's, and the bare levels the strained film's.", "hse06_gap_eV": 6.48, "r2scan_rvv10_gap_without_spin_orbit_coupling_eV": 5.38, "spin_orbit_coupling_included": true, "bare_ionisation_energy_eV": 5.78, "bare_electron_affinity_eV": -0.7}, "fit": "2 cells of BaO₂H₂(001) on 3 of HfZrO₄(101), with [100] along [10-1], in 105.0 Å² and 340 atoms; the film is strained by +0.6% and +0.0% in the plane and +0.0% along its normal", "values": {"valence_offset_eV": 0.22, "conduction_offset_eV": 1.33, "work_of_separation_J_per_m2": 1.35, "shortest_distance_across_A": 1.48, "interface_dipole_eV": -1.59, "alignment": "staggered (type II), with the lower conduction edge in HfZrO₄ and the higher valence edge in BaO₂H₂"}, "standard_errors": {}, "definitions": {"valence_offset_eV": "The film's valence edge less the substrate's.", "conduction_offset_eV": "The film's conduction edge less the substrate's.", "work_of_separation_J_per_m2": "The energy to part the interface into two relaxed slabs, with the film still strained.", "shortest_distance_across_A": "The shortest distance between an atom of the substrate and one of the film.", "interface_dipole_eV": "How far joining raises the film's levels against the substrate's, from where a common vacuum level puts them."}, "search": ["the learned potential PET-MAD, with D3's dispersion, relaxed 64 placings of 2 pairs of endings, and has a work of separation of 1.37 J/m² for this one", "HfZrO₄ ends, before relaxing and in one cell of its face, in O, HfO at 0.7 Å, HfO at 1.1 Å, O₂ at 1.9 Å (the cut goes through a plane of O₂, and leaves it partly filled, with O)", "BaO₂H₂ ends, before relaxing and in one cell of its face, in BaO, BaO₂H₃ at 0.7 Å, O at 0.9 Å, H at 1.5 Å", "HfZrO₄'s indices are on its ordered cell's axes, and its (101) is the (-101) face of its parent baddeleyite"], "other_endings": ["in the same DFT with HfZrO₄ ending in O, ZrO at 0.7 Å, ZrO at 1.1 Å, O₂ at 1.9 Å (the cut goes through a plane of O₂, and leaves it partly filled, with O), which ranks 0.08 J/m² behind: valence offset −0.32 eV, conduction offset +0.79 eV, dipole −2.01 eV and work of separation 1.28 J/m², with a bare ionisation energy of 7.47 eV for HfZrO₄ and H–O nearest across (its joined cell's furthest atom, of H, moved 2.02 Å; less sure, for a rearranged joined cell and a rearranged bare slab)"], "bonding": "shortest distance across 1.48 Å (H–O, the film's atom first); contacts within 1.17 times their covalent radii and 0.7 Å of both atoms' shortest: O–Hf 3.8 per nm² at 1.98–2.19 Å, H–Hf 1.0 per nm² at 2.30 Å, Ba–O 1.9 per nm² at 2.61–2.71 Å", "structure": {"cell_A": [[0.001, 6.738, 0.0], [-15.581, 0.0, 0.0], [0.0, 0.0, 51.84]], "symbols": "O Zr O O Zr O O Hf O O Hf O O Zr O O Zr O O Hf O O Hf O O Zr O O Zr O O Hf O O Hf O O Zr O O Zr O O Hf O O Hf O O Zr O O Zr O O Hf O O Hf O O Zr O O Zr O O Hf O O Hf O O Zr O O Zr O O Hf O O Hf O O Zr O O Zr O O Hf O O Hf O O Zr O O Zr O O Hf O O Hf O O Zr O O Zr O O Hf O O Hf O O Zr O O Zr O O Hf O O Hf O O Zr O O Zr O O Hf O O Hf O O Zr O O Zr O O Hf O O Hf O O Zr O O Zr O O Hf O O Hf O O Zr O O Zr O O Hf O O Hf O Ba O H O H O Ba H O H H O H Ba O H O H O Ba Ba O H O H O Ba H O H H O H Ba O H O H O Ba Ba O H O H O Ba H O H H O H Ba O H O H O Ba Ba O H O H O Ba H O H H O H Ba O H O H O Ba Ba O H O H O Ba H O H H O H Ba O H O H O Ba Ba O H O H O Ba H O H H O H Ba O H O H O Ba Ba O H O H O Ba H O H H O H Ba O H O H O Ba Ba O H O H O Ba H O H H O H Ba O H O H O Ba", "substrate_atoms": 180, "positions_from_the_learned_potential_A": [[-5.54, 0.86, 6.73], [-5.31, 5.8, 7.68], [-6.37, 3.84, 7.66], [-9.09, 4.19, 7.87], [-10.24, 2.32, 8.06], [-9.37, 0.34, 8.72], [-6.83, 6.02, 8.91], [-7.58, 4.04, 9.35], [-6.47, 2.04, 9.56], [-8.98, 2.52, 9.89], [-7.94, 0.57, 10.1], [-8.6, 5.34, 10.63], [-6.02, 4.21, 10.82], [-5.36, 2.32, 11.49], [-6.4, 0.32, 11.64], [-9.06, 0.79, 11.89], [-10.12, 5.52, 11.99], [-9.47, 3.59, 12.66], [-6.88, 2.49, 12.85], [-7.53, 0.53, 13.47], [-6.5, 5.29, 13.61], [-8.99, 5.77, 13.87], [-7.96, 3.79, 14.02], [-8.61, 1.84, 14.63], [-6.02, 0.73, 14.82], [-5.37, 5.52, 15.46], [-6.43, 3.54, 15.6], [-9.08, 4.02, 15.85], [-10.13, 2.03, 15.99], [-9.48, 0.09, 16.63], [-6.9, 5.72, 16.82], [-7.55, 3.77, 17.43], [-6.51, 1.78, 17.58], [-9.0, 2.27, 17.84], [-7.97, 0.28, 17.99], [-8.62, 5.07, 18.6], [-6.03, 3.96, 18.79], [-5.39, 2.02, 19.43], [-6.44, 0.03, 19.57], [-9.09, 0.51, 19.82], [-10.14, 5.27, 19.96], [-9.5, 3.32, 20.6], [-6.91, 2.21, 20.79], [-7.58, 0.28, 21.42], [-6.52, 5.05, 21.56], [-9.02, 5.5, 21.81], [-7.99, 3.51, 21.95], [-8.66, 1.59, 22.6], [-6.18, 0.44, 22.95], [-5.39, 5.25, 23.38], [-6.39, 3.31, 23.48], [-9.07, 3.78, 23.84], [-10.23, 1.76, 24.03], [-9.42, 6.49, 24.6], [-6.77, 5.37, 24.96], [-7.61, 3.47, 25.31], [-6.45, 1.78, 25.6], [-8.99, 1.99, 25.7], [-7.78, 0.26, 25.63], [-7.9, 4.13, 27.12], [-0.35, 0.86, 6.73], [-0.12, 5.8, 7.68], [-1.18, 3.84, 7.66], [-3.9, 4.19, 7.87], [-5.04, 2.32, 8.06], [-4.18, 0.34, 8.72], [-1.63, 6.02, 8.91], [-2.38, 4.04, 9.35], [-1.28, 2.04, 9.56], [-3.78, 2.52, 9.89], [-2.75, 0.57, 10.1], [-3.41, 5.34, 10.63], [-0.83, 4.21, 10.82], [-0.17, 2.32, 11.49], [-1.21, 0.32, 11.64], [-3.87, 0.79, 11.89], [-4.93, 5.52, 11.99], [-4.28, 3.59, 12.66], [-1.69, 2.49, 12.85], [-2.34, 0.53, 13.47], [-1.3, 5.29, 13.61], [-3.8, 5.77, 13.87], [-2.76, 3.79, 14.02], [-3.41, 1.84, 14.63], [-0.83, 0.73, 14.82], [-0.18, 5.52, 15.46], [-1.23, 3.54, 15.6], [-3.88, 4.02, 15.85], [-4.94, 2.03, 15.99], [-4.29, 0.09, 16.63], [-1.7, 5.72, 16.82], [-2.35, 3.77, 17.43], [-1.32, 1.78, 17.58], [-3.81, 2.27, 17.84], [-2.78, 0.28, 17.99], [-3.43, 5.07, 18.6], [-0.84, 3.96, 18.79], [-0.19, 2.02, 19.43], [-1.25, 0.03, 19.57], [-3.9, 0.51, 19.82], [-4.95, 5.27, 19.96], [-4.3, 3.32, 20.6], [-1.72, 2.21, 20.79], [-2.35, 0.27, 21.41], [-1.34, 5.03, 21.54], [-3.84, 5.52, 21.82], [-2.77, 3.51, 21.94], [-3.46, 1.58, 22.57], [-0.86, 0.45, 22.8], [-0.17, 5.25, 23.39], [-1.21, 3.27, 23.52], [-3.85, 3.79, 23.81], [-4.93, 1.79, 23.99], [-4.28, 6.53, 24.59], [-1.57, 5.48, 24.81], [-2.43, 3.46, 25.3], [-1.34, 1.62, 25.58], [-3.8, 2.01, 25.69], [-2.77, 0.07, 25.86], [-2.87, 4.76, 26.73], [-10.73, 0.86, 6.73], [-10.5, 5.8, 7.68], [-11.56, 3.84, 7.66], [-14.28, 4.19, 7.87], [-15.43, 2.32, 8.06], [-14.57, 0.34, 8.72], [-12.02, 6.02, 8.91], [-12.77, 4.04, 9.35], [-11.67, 2.04, 9.56], [-14.17, 2.52, 9.89], [-13.13, 0.57, 10.1], [-13.79, 5.34, 10.63], [-11.22, 4.21, 10.82], [-10.56, 2.32, 11.49], [-11.6, 0.32, 11.64], [-14.26, 0.79, 11.89], [-15.31, 5.52, 11.99], [-14.66, 3.59, 12.66], [-12.08, 2.49, 12.85], [-12.73, 0.53, 13.47], [-11.69, 5.29, 13.61], [-14.18, 5.77, 13.87], [-13.15, 3.79, 14.02], [-13.8, 1.84, 14.63], [-11.21, 0.73, 14.82], [-10.57, 5.52, 15.46], [-11.62, 3.54, 15.6], [-14.27, 4.02, 15.85], [-15.32, 2.03, 15.99], [-14.68, 0.09, 16.63], [-12.09, 5.72, 16.82], [-12.74, 3.77, 17.43], [-11.71, 1.78, 17.58], [-14.2, 2.27, 17.84], [-13.16, 0.28, 17.99], [-13.81, 5.07, 18.6], [-11.23, 3.96, 18.79], [-10.58, 2.02, 19.43], [-11.63, 0.03, 19.57], [-14.28, 0.51, 19.82], [-15.34, 5.27, 19.96], [-14.69, 3.32, 20.6], [-12.1, 2.21, 20.79], [-12.77, 0.27, 21.42], [-11.72, 5.03, 21.55], [-14.21, 5.49, 21.8], [-13.18, 3.49, 21.94], [-13.84, 1.58, 22.58], [-11.28, 0.43, 22.84], [-10.6, 5.25, 23.4], [-11.61, 3.31, 23.49], [-14.27, 3.72, 23.84], [-15.36, 1.69, 24.07], [-14.55, 6.48, 24.54], [-11.88, 5.39, 25.01], [-12.84, 3.4, 25.28], [-11.74, 1.64, 25.5], [-14.19, 1.93, 25.82], [-13.14, 6.73, 26.04], [-13.29, 4.51, 26.84], [-13.96, 0.46, 45.11], [-15.37, 5.29, 44.64], [-0.21, 2.57, 44.83], [-13.56, 3.0, 44.83], [-14.09, 3.81, 44.93], [-0.84, 1.98, 44.37], [-11.07, 3.6, 44.48], [-0.34, 4.7, 44.1], [-11.55, 6.16, 44.58], [-11.3, 0.27, 44.17], [-1.13, 3.2, 43.21], [-1.31, 4.03, 42.7], [-12.11, 5.47, 42.79], [-1.26, 0.01, 42.61], [-11.26, 1.65, 42.64], [-13.82, 6.31, 42.47], [-14.06, 0.51, 42.43], [-12.13, 1.24, 42.54], [-12.35, 4.82, 42.11], [-14.37, 3.13, 41.95], [-10.5, 3.41, 40.58], [-0.72, 1.68, 40.41], [-0.52, 5.29, 40.06], [-10.13, 6.0, 40.06], [-2.1, 0.2, 40.01], [-15.23, 4.87, 39.93], [-12.86, 6.52, 39.92], [-0.28, 1.05, 39.81], [-12.9, 2.46, 39.74], [-12.86, 3.26, 39.17], [-15.13, 6.18, 38.73], [-15.09, 0.25, 38.16], [-12.13, 1.65, 38.09], [-15.14, 2.93, 37.98], [-12.77, 4.57, 37.97], [-10.31, 2.51, 37.88], [-2.29, 3.44, 37.84], [-11.9, 4.15, 37.83], [-11.68, 1.01, 37.5], [-1.92, 6.02, 37.27], [-13.6, 6.34, 36.0], [-0.01, 4.59, 35.81], [-0.16, 1.41, 35.47], [-13.91, 2.25, 35.44], [-14.32, 3.14, 35.42], [-1.07, 1.12, 35.31], [-11.23, 2.71, 35.32], [-0.43, 4.04, 35.13], [-11.16, 5.41, 35.09], [-11.27, 6.21, 34.52], [-1.14, 2.43, 34.14], [-1.25, 3.22, 33.56], [-11.99, 4.59, 33.53], [-1.19, 5.92, 33.34], [-11.34, 0.78, 33.34], [-13.66, 5.5, 33.23], [-14.09, 6.38, 33.22], [-12.25, 0.48, 33.18], [-12.39, 4.01, 32.86], [-14.41, 2.25, 32.66], [-10.45, 2.57, 31.35], [-0.83, 0.68, 31.08], [-0.27, 4.32, 31.01], [-10.14, 5.33, 30.54], [-2.16, 6.14, 31.01], [-15.02, 4.09, 30.58], [-12.9, 5.69, 30.62], [-0.83, 1.23, 30.28], [-12.99, 1.48, 30.7], [-12.7, 2.31, 30.24], [-14.35, 5.59, 27.64], [-14.73, 6.5, 27.55], [-11.44, 0.95, 28.0], [-14.43, 2.3, 28.46], [-12.15, 3.51, 29.35], [-9.84, 2.01, 27.57], [-1.38, 2.63, 28.95], [-11.52, 2.9, 28.89], [-12.1, 0.24, 27.87], [-1.32, 5.29, 28.74], [-6.17, 0.46, 45.11], [-7.58, 5.29, 44.64], [-8.01, 2.57, 44.83], [-5.77, 3.0, 44.83], [-6.3, 3.81, 44.93], [-8.63, 1.98, 44.37], [-3.28, 3.6, 44.48], [-8.13, 4.7, 44.1], [-3.76, 6.16, 44.58], [-3.51, 0.27, 44.17], [-8.92, 3.2, 43.21], [-9.1, 4.03, 42.7], [-4.32, 5.47, 42.79], [-9.05, 0.01, 42.61], [-3.47, 1.65, 42.64], [-6.03, 6.31, 42.47], [-6.27, 0.51, 42.43], [-4.34, 1.24, 42.54], [-4.56, 4.82, 42.11], [-6.58, 3.13, 41.95], [-2.71, 3.41, 40.58], [-8.52, 1.68, 40.41], [-8.31, 5.29, 40.06], [-2.34, 6.0, 40.06], [-9.89, 0.2, 40.01], [-7.44, 4.87, 39.93], [-5.07, 6.52, 39.92], [-8.08, 1.05, 39.81], [-5.11, 2.46, 39.74], [-5.07, 3.26, 39.17], [-7.34, 6.18, 38.73], [-7.3, 0.25, 38.16], [-4.34, 1.65, 38.09], [-7.34, 2.93, 37.98], [-4.98, 4.57, 37.97], [-2.52, 2.51, 37.88], [-10.08, 3.44, 37.84], [-4.11, 4.15, 37.83], [-3.89, 1.01, 37.5], [-9.71, 6.02, 37.27], [-5.81, 6.34, 36.0], [-7.8, 4.59, 35.81], [-7.95, 1.41, 35.47], [-6.12, 2.25, 35.44], [-6.53, 3.14, 35.42], [-8.86, 1.12, 35.31], [-3.43, 2.71, 35.32], [-8.22, 4.04, 35.13], [-3.37, 5.41, 35.09], [-3.48, 6.21, 34.52], [-8.93, 2.43, 34.14], [-9.04, 3.22, 33.56], [-4.2, 4.59, 33.53], [-8.98, 5.92, 33.34], [-3.55, 0.78, 33.34], [-5.87, 5.5, 33.23], [-6.3, 6.38, 33.22], [-4.45, 0.48, 33.18], [-4.7, 4.01, 32.93], [-6.6, 2.27, 32.69], [-2.83, 2.57, 31.35], [-8.42, 0.88, 31.14], [-8.32, 4.56, 30.64], [-2.51, 5.22, 31.06], [-9.75, 6.21, 30.57], [-7.47, 4.12, 30.82], [-5.16, 5.55, 30.6], [-7.95, 0.11, 30.81], [-5.22, 1.4, 30.51], [-4.91, 2.07, 29.85], [-7.71, 5.53, 27.51], [-7.87, 6.56, 27.55], [-3.63, 1.21, 28.05], [-7.27, 2.27, 28.84], [-4.65, 3.48, 29.05], [-1.91, 2.08, 28.36], [-10.03, 2.24, 28.49], [-4.21, 3.68, 28.21], [-3.13, 0.39, 27.89], [-10.37, 4.92, 27.86]], "relaxed_positions_A": [[-5.54, 0.86, 6.73], [-5.31, 5.8, 7.68], [-6.37, 3.84, 7.66], [-9.09, 4.19, 7.87], [-10.24, 2.32, 8.06], [-9.37, 0.34, 8.72], [-6.83, 6.02, 8.91], [-7.58, 4.04, 9.35], [-6.47, 2.04, 9.56], [-8.98, 2.52, 9.89], [-7.94, 0.57, 10.1], [-8.6, 5.34, 10.63], [-6.02, 4.21, 10.82], [-5.36, 2.32, 11.49], [-6.4, 0.32, 11.64], [-9.06, 0.79, 11.89], [-10.12, 5.52, 11.99], [-9.47, 3.59, 12.66], [-6.88, 2.49, 12.85], [-7.53, 0.53, 13.47], [-6.5, 5.29, 13.61], [-8.99, 5.77, 13.87], [-7.96, 3.79, 14.02], [-8.61, 1.84, 14.63], [-6.02, 0.73, 14.82], [-5.37, 5.52, 15.46], [-6.43, 3.54, 15.6], [-9.08, 4.02, 15.85], [-10.13, 2.03, 15.99], [-9.48, 0.09, 16.63], [-6.9, 5.72, 16.82], [-7.55, 3.77, 17.43], [-6.51, 1.78, 17.58], [-9.0, 2.27, 17.84], [-7.97, 0.28, 17.99], [-8.62, 5.07, 18.6], [-6.03, 3.96, 18.79], [-5.39, 2.02, 19.43], [-6.44, 0.03, 19.57], [-9.09, 0.51, 19.82], [-10.14, 5.27, 19.96], [-9.5, 3.32, 20.6], [-6.91, 2.21, 20.79], [-7.58, 0.28, 21.43], [-6.52, 5.05, 21.55], [-9.02, 5.5, 21.81], [-7.99, 3.51, 21.95], [-8.65, 1.58, 22.59], [-6.17, 0.44, 22.93], [-5.39, 5.25, 23.38], [-6.39, 3.3, 23.47], [-9.08, 3.78, 23.84], [-10.23, 1.75, 24.03], [-9.42, 6.48, 24.6], [-6.78, 5.37, 24.94], [-7.61, 3.45, 25.31], [-6.45, 1.76, 25.59], [-8.99, 1.97, 25.7], [-7.78, 0.24, 25.64], [-7.91, 4.14, 27.1], [-0.35, 0.86, 6.73], [-0.12, 5.8, 7.68], [-1.18, 3.84, 7.66], [-3.9, 4.19, 7.87], [-5.04, 2.32, 8.06], [-4.18, 0.34, 8.72], [-1.63, 6.02, 8.91], [-2.38, 4.04, 9.35], [-1.28, 2.04, 9.56], [-3.78, 2.52, 9.89], [-2.75, 0.57, 10.1], [-3.41, 5.34, 10.63], [-0.83, 4.21, 10.82], [-0.17, 2.32, 11.49], [-1.21, 0.32, 11.64], [-3.87, 0.79, 11.89], [-4.93, 5.52, 11.99], [-4.28, 3.59, 12.66], [-1.69, 2.49, 12.85], [-2.34, 0.53, 13.47], [-1.3, 5.29, 13.61], [-3.8, 5.77, 13.87], [-2.76, 3.79, 14.02], [-3.41, 1.84, 14.63], [-0.83, 0.73, 14.82], [-0.18, 5.52, 15.46], [-1.23, 3.54, 15.6], [-3.88, 4.02, 15.85], [-4.94, 2.03, 15.99], [-4.29, 0.09, 16.63], [-1.7, 5.72, 16.82], [-2.35, 3.77, 17.43], [-1.32, 1.78, 17.58], [-3.81, 2.27, 17.84], [-2.78, 0.28, 17.99], [-3.43, 5.07, 18.6], [-0.84, 3.96, 18.79], [-0.19, 2.02, 19.43], [-1.25, 0.03, 19.57], [-3.9, 0.51, 19.82], [-4.95, 5.27, 19.96], [-4.3, 3.32, 20.6], [-1.72, 2.21, 20.79], [-2.35, 0.27, 21.42], [-1.34, 5.02, 21.53], [-3.84, 5.51, 21.82], [-2.77, 3.51, 21.94], [-3.46, 1.57, 22.57], [-0.85, 0.45, 22.79], [-0.18, 5.25, 23.39], [-1.22, 3.27, 23.51], [-3.86, 3.78, 23.81], [-4.93, 1.78, 23.99], [-4.28, 6.52, 24.58], [-1.6, 5.47, 24.78], [-2.43, 3.46, 25.3], [-1.34, 1.61, 25.55], [-3.8, 2.0, 25.69], [-2.77, 0.07, 25.86], [-2.85, 4.76, 26.73], [-10.73, 0.86, 6.73], [-10.5, 5.8, 7.68], [-11.56, 3.84, 7.66], [-14.28, 4.19, 7.87], [-15.43, 2.32, 8.06], [-14.57, 0.34, 8.72], [-12.02, 6.02, 8.91], [-12.77, 4.04, 9.35], [-11.67, 2.04, 9.56], [-14.17, 2.52, 9.89], [-13.13, 0.57, 10.1], [-13.79, 5.34, 10.63], [-11.22, 4.21, 10.82], [-10.56, 2.32, 11.49], [-11.6, 0.32, 11.64], [-14.26, 0.79, 11.89], [-15.31, 5.52, 11.99], [-14.66, 3.59, 12.66], [-12.08, 2.49, 12.85], [-12.73, 0.53, 13.47], [-11.69, 5.29, 13.61], [-14.18, 5.77, 13.87], [-13.15, 3.79, 14.02], [-13.8, 1.84, 14.63], [-11.21, 0.73, 14.82], [-10.57, 5.52, 15.46], [-11.62, 3.54, 15.6], [-14.27, 4.02, 15.85], [-15.32, 2.03, 15.99], [-14.68, 0.09, 16.63], [-12.09, 5.72, 16.82], [-12.74, 3.77, 17.43], [-11.71, 1.78, 17.58], [-14.2, 2.27, 17.84], [-13.16, 0.28, 17.99], [-13.81, 5.07, 18.6], [-11.23, 3.96, 18.79], [-10.58, 2.02, 19.43], [-11.63, 0.03, 19.57], [-14.28, 0.51, 19.82], [-15.34, 5.27, 19.96], [-14.69, 3.32, 20.6], [-12.1, 2.21, 20.79], [-12.77, 0.27, 21.43], [-11.72, 5.03, 21.55], [-14.21, 5.49, 21.8], [-13.18, 3.49, 21.94], [-13.83, 1.58, 22.58], [-11.27, 0.43, 22.83], [-10.6, 5.25, 23.41], [-11.61, 3.31, 23.48], [-14.27, 3.72, 23.84], [-15.36, 1.69, 24.07], [-14.56, 6.47, 24.53], [-11.89, 5.38, 25.0], [-12.84, 3.4, 25.28], [-11.74, 1.63, 25.49], [-14.19, 1.93, 25.81], [-13.16, 6.72, 26.05], [-13.32, 4.53, 26.82], [-13.97, 0.43, 45.11], [-15.38, 5.26, 44.64], [-0.22, 2.54, 44.83], [-13.56, 2.97, 44.83], [-14.1, 3.78, 44.93], [-0.84, 1.96, 44.37], [-11.08, 3.58, 44.48], [-0.35, 4.67, 44.1], [-11.56, 6.14, 44.58], [-11.31, 0.24, 44.17], [-1.13, 3.17, 43.21], [-1.31, 4.01, 42.7], [-12.12, 5.44, 42.79], [-1.27, -0.01, 42.61], [-11.26, 1.62, 42.64], [-13.82, 6.28, 42.47], [-14.06, 0.49, 42.43], [-12.14, 1.21, 42.54], [-12.36, 4.8, 42.11], [-14.38, 3.1, 41.95], [-10.51, 3.39, 40.58], [-0.73, 1.66, 40.41], [-0.53, 5.27, 40.06], [-10.13, 5.97, 40.06], [-2.11, 0.17, 40.01], [-15.24, 4.84, 39.93], [-12.87, 6.49, 39.92], [-0.29, 1.03, 39.81], [-12.91, 2.43, 39.74], [-12.87, 3.24, 39.17], [-15.14, 6.16, 38.73], [-15.1, 0.22, 38.16], [-12.13, 1.62, 38.09], [-15.14, 2.9, 37.98], [-12.78, 4.55, 37.97], [-10.32, 2.48, 37.88], [-2.3, 3.42, 37.84], [-11.91, 4.13, 37.83], [-11.69, 0.99, 37.5], [-1.93, 6.0, 37.27], [-13.61, 6.32, 36.0], [-0.01, 4.57, 35.81], [-0.17, 1.39, 35.47], [-13.91, 2.23, 35.44], [-14.33, 3.11, 35.42], [-1.08, 1.1, 35.31], [-11.23, 2.68, 35.32], [-0.43, 4.01, 35.13], [-11.17, 5.38, 35.09], [-11.28, 6.18, 34.52], [-1.15, 2.4, 34.14], [-1.26, 3.2, 33.56], [-11.99, 4.56, 33.53], [-1.19, 5.9, 33.34], [-11.35, 0.76, 33.34], [-13.67, 5.47, 33.23], [-14.1, 6.35, 33.22], [-12.25, 0.46, 33.18], [-12.4, 3.99, 32.85], [-14.42, 2.23, 32.68], [-10.46, 2.56, 31.36], [-0.83, 0.68, 31.05], [-0.29, 4.25, 31.02], [-10.12, 5.33, 30.58], [-2.2, 6.13, 31.02], [-15.02, 4.08, 30.59], [-12.9, 5.69, 30.68], [-0.86, 1.25, 30.27], [-12.98, 1.48, 30.7], [-12.71, 2.33, 30.27], [-14.38, 5.6, 27.64], [-14.75, 6.51, 27.54], [-11.45, 0.98, 27.99], [-14.42, 2.31, 28.48], [-12.16, 3.56, 29.36], [-9.83, 2.06, 27.54], [-1.38, 2.64, 28.95], [-11.56, 2.93, 28.89], [-12.11, 0.27, 27.86], [-1.32, 5.3, 28.77], [-6.18, 0.43, 45.11], [-7.59, 5.26, 44.64], [-8.01, 2.54, 44.83], [-5.77, 2.97, 44.83], [-6.31, 3.78, 44.93], [-8.63, 1.96, 44.37], [-3.29, 3.58, 44.48], [-8.14, 4.67, 44.1], [-3.77, 6.14, 44.58], [-3.52, 0.24, 44.17], [-8.93, 3.17, 43.21], [-9.1, 4.01, 42.7], [-4.33, 5.44, 42.79], [-9.06, -0.01, 42.61], [-3.47, 1.62, 42.64], [-6.03, 6.28, 42.47], [-6.27, 0.49, 42.43], [-4.35, 1.21, 42.54], [-4.57, 4.8, 42.11], [-6.59, 3.1, 41.95], [-2.72, 3.39, 40.58], [-8.52, 1.66, 40.41], [-8.32, 5.27, 40.06], [-2.34, 5.97, 40.06], [-9.9, 0.17, 40.01], [-7.45, 4.84, 39.93], [-5.08, 6.49, 39.92], [-8.08, 1.03, 39.81], [-5.12, 2.43, 39.74], [-5.08, 3.24, 39.17], [-7.35, 6.16, 38.73], [-7.31, 0.22, 38.16], [-4.34, 1.62, 38.09], [-7.35, 2.9, 37.98], [-4.99, 4.55, 37.97], [-2.53, 2.48, 37.88], [-10.09, 3.42, 37.84], [-4.12, 4.13, 37.83], [-3.9, 0.99, 37.5], [-9.72, 6.0, 37.27], [-5.82, 6.32, 36.0], [-7.8, 4.57, 35.81], [-7.96, 1.39, 35.47], [-6.12, 2.23, 35.44], [-6.54, 3.11, 35.42], [-8.87, 1.1, 35.31], [-3.44, 2.68, 35.32], [-8.22, 4.01, 35.13], [-3.38, 5.38, 35.09], [-3.49, 6.18, 34.52], [-8.94, 2.4, 34.14], [-9.05, 3.2, 33.56], [-4.2, 4.56, 33.53], [-8.98, 5.9, 33.34], [-3.56, 0.76, 33.34], [-5.88, 5.47, 33.23], [-6.31, 6.35, 33.22], [-4.46, 0.46, 33.18], [-4.7, 3.98, 32.92], [-6.62, 2.25, 32.7], [-2.86, 2.55, 31.36], [-8.43, 0.86, 31.12], [-8.35, 4.55, 30.66], [-2.54, 5.21, 31.05], [-9.71, 6.21, 30.61], [-7.5, 4.09, 30.81], [-5.19, 5.52, 30.63], [-7.92, 0.11, 30.79], [-5.24, 1.38, 30.51], [-4.92, 2.03, 29.85], [-7.71, 5.53, 27.53], [-7.86, 6.57, 27.57], [-3.62, 1.22, 28.04], [-7.28, 2.28, 28.85], [-4.68, 3.47, 29.05], [-1.91, 2.08, 28.37], [-10.04, 2.27, 28.47], [-4.22, 3.7, 28.22], [-3.11, 0.42, 27.89], [-10.35, 4.97, 27.93]], "largest_force_eV_per_A": 0.024}, "notes_on_the_results": {"warnings": ["HfZrO₄'s bare levels, and so the dipole, are those of its partly filled plane, and may be far from a real surface's. So may the line-up, where the crystals hardly bond.", "The joined cell has rearranged, moving an atom of H in BaO₂H₂ by 2.0 Å, and another search could end elsewhere.", "The crystals have begun to react or mix, and the values include that. These atoms have lost at least half of their shortest bonds to their own crystal, and are bonded to the other: 1 O of HfZrO₄ (from Hf to Ba).", "Alone, the slab of BaO₂H₂ has rearranged, moving an atom of H by 2.3 Å. Its bare levels are that slab's, and the work is measured against it."]}, "run_times": ["structure search with the learned potential PET-MAD and D3 (340 atoms): 1,828 s on 16 vCPUs (AMD EPYC).", "r²SCAN+rVV10 potentials and edges of a bulk crystal in our DFT code, 2 runs (12 to 40 atoms): 6 to 20 s each on 16 vCPUs (AMD EPYC).", "HSE06 band edges of a bulk crystal in our DFT code (12 atoms): 9 s on 16 vCPUs (AMD EPYC).", "HSE06 band edges of a bulk crystal in our DFT code (40 atoms): 34 s on 60 vCPUs (Intel Xeon).", "r²SCAN+rVV10 relaxation of a slab in our DFT code, 2 runs (340 atoms): 1,192 to 2,522 s each on 60 vCPUs (Intel Xeon).", "r²SCAN+rVV10 single point of a slab in our DFT code, 2 runs (340 atoms): 317 to 377 s each on 60 vCPUs (Intel Xeon).", "r²SCAN+rVV10 relaxation of a slab in our DFT code, 3 runs (160 to 180 atoms): 248 to 726 s each on 16 vCPUs (AMD EPYC, Intel Xeon).", "r²SCAN+rVV10 single point of a slab in our DFT code, 3 runs (160 to 180 atoms): 87 to 450 s each on 16 vCPUs (Intel Xeon)."]}